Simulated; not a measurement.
{"reaction": "SiH3N(CH3)2 + AlCl3 → SiH2ClN(CH3)2 + AlHCl2", "what": "Exchange of ligands in the gas: H on Si changes places with Cl on the Al of AlCl3.", "about": "One reaction of two uncharged molecules in the gas. The first is a precursor for atomic layer or chemical vapour deposition, a fragment of one or the product of its earlier exchanges, and the other a co-reactant, etchant, by-product or radical that it may meet. Such reactions run where doses overlap, and are only analogues of those on a surface. The reaction was listed by rule, so the same pair may react faster in another way, and its molecules may never have been made. Each is taken as a monomer, though some, such as BH3 and many of Al's, dimerise. Formulas show which atoms are joined, and no multiple bonds.", "method": {"program": "PySCF 2.15.1, in Gaussian basis sets with density fitting. Elements beyond Kr have scalar-relativistic core potentials, and lighter ones no relativity.", "search": "The learned potential OrbMol-v2 searched each molecule's shapes, conformers and spins. It sought the path from random guesses with the bonds half made, and by drawing the free molecules together, and followed each saddle down on both sides. Isomers of one complex are taken to interconvert freely.", "structures": "The lowest few forms of each molecule and the lowest path's saddles were relaxed in ωB97X-D3(BJ), in def2-TZVP with def2-SVP on C and H. So were that path's intermediates, and the reactants' complex and the deepest one where the potential binds them by over 34 kJ/mol, in one whole spin. That functional also gave the harmonic vibrations (by finite differences), the dipoles, the Mayer bond orders and the Hirshfeld charges, whose free atoms are spherical, spin-restricted Hartree–Fock ones.", "energies": "Single points on those structures in def2-TZVPD, with no counterpoise correction. ωB97M-V is the main method, and each molecule has the spin that is lowest in it. Open shells are unrestricted, and so is a singlet saddle, pair's complex or molecule with a partly filled d shell, where ωB97X-D3(BJ) finds that lower. Those states were tested for stability only in that functional, from which the others start. The d⁰ molecules of Cr, Ru and Os were tested too, unless a doubt says otherwise, but are taken as open shells only where all four functionals prefer that by 8 kJ/mol or more, since exact exchange favours it. Other singlet molecules are restricted and untested. r²SCAN has no exact exchange, and usually puts barriers too low. Spin–orbit coupling is left out, but for the levels of free O, OH and halogen atoms, which are from separate first-order PBE0 runs in our DFT code.", "CCSD(T)": "On restricted Hartree–Fock orbitals with a frozen core, in def2-TZVPP, plus MP2's change on going to def2-QZVPP. It isn't extrapolated to a complete basis. Transition metals' outer s and p shells, and the d shells of Ga to Br and In to I, are correlated in these valence bases with no counterpoise correction, which overbinds their saddles and complexes (by up to 26 kJ/mol, or 39%, in a few tests in MP2).", "thermal_terms": "Ideal gases at 1 bar, of rigid rotors with unscaled harmonic vibrations, each in one conformer. The entropy of modes under about 100 cm⁻¹ is damped by Grimme's formula. All the methods share these terms.", "rates": "Transition-state theory from the free reactants over each saddle, with Eckart's tunnelling. That is in series with their meeting, as hard spheres 5 Å across, and with the products' parting, by detailed balance with such a meeting (or for a single product, with its falling apart at kT/h). They're forward rates, in the limit of high pressure, with any complex in a steady state. An error of 10 kJ/mol changes one eightfold at 300 °C. The shared entropies' error can be tenfold too, and isn't in the spread."}, "known_errors": ["Against measurements on small molecules, ωB97M-V missed three of our five marks. Its reaction enthalpies are off by 7 kJ/mol on average (8%) in 27 cases with no transition metal, which passed, and by 20 (24%) in 14 with one, which missed. Its 16 rates of abstraction are off threefold on average, which passed. Its 12 other rates are off twentyfold, and their changes between like cases by 106%, which missed. The worst are its only two of transition metals: Ti(NMe2)4 with NH3 is ten million times too slow, for no known reason, and Fe(CO)4 with H2, which changes spin, 20,000 times too fast. Its 20 activation energies are off by 7 kJ/mol (42%), which missed. In that order CCSD(T), which lacks that Ti case, is off by 6%, 16%, elevenfold, eightfold and 21%. Four more cases have no calculated rate. Nearly all the rates are of silanes and germanes, and none is of Mo, W, Ru, Rh or Ir, nor of an exchange between centres, a silylation, an addition to an oxo or a transfer of O.", "In 47 random cases with a rate, most of them small, a separate search from other random starts gave one over ten times higher in 1 (2%), by 300,000 times, and over ten times lower in 2.", "DFT refines only the potential's lowest saddle for a stage, unless that fails. "], "molecules": {"SiH3N(CH3)2": {"spin": "singlet", "reacting_bonds": ["Si–H 1.49 Å, order 0.95"], "charges_e": ["Si +0.34"], "dipole_D": 1.06, "symmetry_number": 1}, "AlCl3": {"spin": "singlet", "reacting_bonds": ["Al–Cl 2.07 Å, order 1.27"], "charges_e": ["Al +0.54"], "dipole_D": 0.0, "symmetry_number": 6}, "SiH2ClN(CH3)2": {"spin": "singlet", "reacting_bonds": ["Si–Cl 2.07 Å, order 1.11"], "charges_e": ["Si +0.36"], "dipole_D": 2.21, "symmetry_number": 1}, "AlHCl2": {"spin": "singlet", "reacting_bonds": ["Al–H 1.56 Å, order 0.96"], "charges_e": ["Al +0.54"], "dipole_D": 1.08, "symmetry_number": 2}}, "reaction_enthalpy_at_298_K_kJ_mol": {"ωB97M-V": 29.9, "PW6B95-D3(BJ)": 31.1, "PBE0-D3(BJ)": 30.3, "r²SCAN-D4": 33.8, "CCSD(T)": 33.9, "range": "4.0 kJ/mol, 13% of their mean size", "signs": "agree"}, "of_which_zero_point_kJ_mol": -0.7, "reaction_entropy_at_298_K_J_mol_K": 1.3, "ωB97M-V_reaction_free_energy_at_1_bar_kJ_mol": {"100 °C": 29.7, "200 °C": 29.9, "300 °C": 30.1, "400 °C": 30.3}, "paths": [{"whole_spin": "singlet", "tries": 176, "path": "The lowest found. A lower one may exist.", "stages": [{"saddle_between": "the reactants' complex and the products' complex, by descents on the potential, whose saddle is like this one", "imaginary_mode_cm-1": "129i", "enthalpy_over_the_free_reactants_at_298_K_kJ_mol": {"ωB97M-V": 20.2, "PW6B95-D3(BJ)": 9.8, "PBE0-D3(BJ)": 7.5, "r²SCAN-D4": 11.0, "CCSD(T)": 25.9, "range": "18.4 kJ/mol, 124% of their mean size", "signs": "agree"}, "of_which_zero_point_kJ_mol": 7.4, "entropy_at_298_K_J_mol_K": -176.2, "parting": ["Si–H 1.77 Å, order 0.39", "Al–Cl 2.19 Å, order 0.81"], "forming": ["Si–Cl 2.48 Å, order 0.48", "Al–H 1.64 Å, order 0.52"], "other_bonds_between_the_two": ["Si–Al 2.87 Å, order 0.17"], "charge_on_the_first_reactants_atoms_e": 0.12, "structure_Å": "C 0.00 0.00 0.00; H 0.48 0.98 -0.17; H -0.14 -0.13 1.08; H 0.69 -0.79 -0.35; N -1.28 -0.08 -0.70; C -1.16 0.15 -2.13; H -0.51 -0.62 -2.58; H -2.14 0.09 -2.62; H -0.72 1.14 -2.34; Si -2.74 -0.19 0.14; H -2.28 -0.55 1.50; H -3.81 -1.14 -0.25; H -3.45 0.81 -1.14; Al -3.82 2.34 -0.68; Cl -5.66 2.93 -1.46; Cl -2.14 3.56 -0.95; Cl -3.93 1.59 1.38"}], "lowest_complexes_found": [{"what": "the reactants' complex", "enthalpy_over_the_free_reactants_at_298_K_kJ_mol": {"ωB97M-V": -157.9, "PW6B95-D3(BJ)": -154.5, "PBE0-D3(BJ)": -155.6, "r²SCAN-D4": -152.7, "range": "5.2 kJ/mol, 3% of their mean size", "signs": "agree"}, "entropy_at_298_K_J_mol_K": -180.5, "parting": ["Si–H 1.47 Å, order 0.96", "Al–Cl 2.12 Å, order 1.10"], "forming": ["Si–Cl 3.40 Å, order 0.04", "Al–H 3.19 Å, order 0.00"], "other_bonds_between_the_two": ["N–Al 1.98 Å, order 0.62"], "charge_on_the_first_reactants_atoms_e": 0.31}]}], "rates": {"°C": [100, 200, 300, 400], "log10_rate_constant_cm3_per_molecule_and_s": {"ωB97M-V": [-18.6, -17.9, -17.4, -17.1], "PW6B95-D3(BJ)": [-17.1, -16.8, -16.5, -16.3], "PBE0-D3(BJ)": [-16.8, -16.5, -16.3, -16.1], "r²SCAN-D4": [-17.3, -16.9, -16.6, -16.4], "CCSD(T)": [-19.4, -18.5, -18.0, -17.6], "range": [2.6, 2.0, 1.7, 1.5]}, "ωB97M-V_log10_chance_per_collision": [-9.1, -8.5, -8.0, -7.7], "ωB97M-V_limited_at_300_°C_by": "a saddle", "ωB97M-V_tunnelling_factor_at_the_highest_saddle": [1.0, 1.0, 1.0, 1.0]}, "doubts": ["Some of these results are doubtful; see the notes after them."], "notes_on_the_results": {"doubts": ["At 100 °C and 1 bar a complex's free energy in ωB97M-V is 90 kJ/mol under both the free reactants' and the products'. So once collisions have cooled it the pair can be held there, and the products may come far more slowly than this rate, which counts only free reactants."]}, "run_times": ["search over shapes, conformers and spins, with the learned potential OrbMol-v2, 4 runs (4 to 13 atoms): 13 to 32 s each on 4 vCPUs (AMD EPYC).", "ωB97X-D3(BJ) relaxations and vibrations, and single points in four functionals, in PySCF, 3 runs (4 to 13 atoms): 53 to 245 s each on 4 vCPUs (AMD EPYC).", "ωB97X-D3(BJ) relaxations and vibrations, and single points in four functionals, in PySCF (13 atoms): 227 s on 8 vCPUs (Intel Xeon).", "search for a reaction's path, with the learned potential OrbMol-v2, 2 runs (17 atoms): 471 to 517 s each on 16 vCPUs (AMD EPYC).", "ωB97X-D3(BJ) saddle search and vibrations, and single points in four functionals, in PySCF (17 atoms): 1,041 s on 8 vCPUs (AMD EPYC).", "ωB97X-D3(BJ) relaxation of a complex, its vibrations, and single points in four functionals, in PySCF (17 atoms): 2,110 s on 8 vCPUs (AMD EPYC).", "CCSD(T) in a triple-zeta basis, and MP2 in that and a quadruple-zeta one, in PySCF (17 atoms): 2,197 s on 32 vCPUs (AMD EPYC).", "CCSD(T) in a triple-zeta basis, and MP2 in that and a quadruple-zeta one, in PySCF, 2 runs (13 atoms): 349 to 1,126 s each on 8 vCPUs (AMD EPYC).", "CCSD(T) in a triple-zeta basis, and MP2 in that and a quadruple-zeta one, in PySCF, 2 runs (4 atoms): 31 to 81 s each on 4 vCPUs (AMD EPYC)."]}